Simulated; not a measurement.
{"formula": "Sc4SnN3", "space_group": "P6_3/mmc", "property": "orbital make-up of the electronic states", "method": {"name": "r²SCAN, with Löwdin's projections of the states", "program": "our DFT code", "known_error": "In our tests on 61 crystals, our DFT code and VASP agreed within 0.05 eV on a centre and 1 point on a share nine times in ten, but another choice of orbitals often changes a share by 10 to 60% of itself, and typically moves a centre by 0.1 eV, or by 0.3 for an early metal's d and 0.7 for a metal's p."}, "notes": ["Our DFT code projects the states on free atoms' orbitals, made orthogonal by Löwdin's method, and our own script averages over energy, so counts and shares are approximate.", "A shell's centre is the mean energy of the middle 80% of its filled states, over all its element's atoms, and its marks are the means around their 10% and 90% points. Its count includes its share of the bonds, so a formally empty shell has one too.", "What a shell has below the lowest energy that is counted, as in the 2s bands of N, O and F, is left out, so its count can be short.", "Energies are from the Fermi level, and states are counted down to −12 eV, or −17 for Sn 5s. A shell may have gaps between its marks, so its centre is a mean and needn't be a level. Weight in a distant band can pull a mark far out, and the centre too.", "Densities of states are of both spins, and are converged to about 5%, except beside narrow peaks and in dips. Those at the Fermi level are averaged over about 0.1 eV, so beside a steep edge they take in its tail.", "The rest of the states lies in shells that aren't named, such as most elements' outer s, or in no orbital, as between the atoms. Most metals' empty p shells aren't projected on, so their neighbours' counts and shares take in part of that weight.", "The d shell of Sc is wide enough to take in part of the neighbours' states, so its weight in the filled states and at the Fermi level can be too high.", "These states are calculated without spin–orbit coupling, which would split Sn 5p."], "values": {"filled_shells": {"Sc 3d": {"electrons_per_atom": 1.6, "centre_eV": -3.46, "lower_mark_eV": -5.5, "upper_mark_eV": -0.6}, "Sn 5s": {"electrons_per_atom": 1.5, "centre_eV": -7.62, "lower_mark_eV": -10.4, "upper_mark_eV": -3.3}, "Sn 5p": {"electrons_per_atom": 2.9, "centre_eV": -3.16, "lower_mark_eV": -7.5, "upper_mark_eV": -1.3}, "N 2p": {"electrons_per_atom": 4.2, "centre_eV": -4.16, "lower_mark_eV": -5.4, "upper_mark_eV": -3.2}}, "states_at_the_fermi_level_per_eV_per_atom": 0.17, "mean_states_per_eV_per_atom_in_ranges_from_the_fermi_level": {"−1.5 to 0 eV": 0.14, "−0.3 to 0 eV": 0.15, "0 to 0.3 eV": 0.22, "0 to 1.5 eV": 0.39}, "shares_at_the_fermi_level_percent": {"Sc 3d": 80, "Sn 5p": 11, "N 2p": 4, "Sn 5s": 1, "the rest": 4}, "states_at_the_fermi_level_per_eV_per_atom_of_its_element": {"Sc 3d": 0.27, "Sn 5s": 0.017, "Sn 5p": 0.15, "N 2p": 0.017}}, "structure": {"cell": {"a": 3.241, "c": 24.748}, "sites": [["Sc", "4e", 0, 0, 0.1511], ["Sc", "4f", "1/3", "2/3", 0.0503], ["Sn", "2c", "1/3", "2/3", 0.25], ["N", "2a", 0, 0, 0], ["N", "4f", "1/3", "2/3", 0.6067]], "relaxed_in": "r²SCAN", "starting_structure": "a guess, made by putting other elements into a known structure and scaling its cell"}, "ground_state": {"method": "r²SCAN", "program": "our DFT code", "energy_above_hull_meV_per_atom": 4, "magnetic_order": "none"}, "notes_on_the_results": {"notes": ["Within 1.5 eV of the Fermi level the density of states, per eV and atom and averaged over about 0.1 eV, is highest (0.63) at the upper end of that range. Within 1.5 eV of the Fermi level it is lowest (0.059) at the lower end of that range."]}, "run_times": {"this_property": ["Our DFT code, r²SCAN single point with density of states (16 atoms, 507 k-points, 1,587-point k-mesh for the density of states): 20 s on 16 vCPUs (AMD EPYC)."]}}